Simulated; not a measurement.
{"formula": "NiSiTe", "space_group": "Pca2_1", "property": "Bader charges", "method": {"name": "r²SCAN, with Bader's analysis of the density", "program": "our DFT code", "known_error": "In our tests on over 100 crystals, our DFT code's and VASP's mean charges of an element differed by 0.01 e in the median, and by about 0.3 e at most, in perchlorates, where our DFT code's match a calculation with all the electrons."}, "notes": ["A Bader charge is not an oxidation state: in a salt it's usually smaller, and in an alloy it also counts how the atoms share the space.", "Our own script averages the atoms' charges, and gives any maximum of the density on a bond between two like atoms of a non-metal or metalloid to those atoms.", "Electrons between the atoms, as in an electride, count as an atom's unless the density has a maximum there.", "The values leave out spin–orbit coupling."], "caution": "The crystal's structure or ground state is in some doubt; see the notes after the results.", "values": {"mean_charges_e": {"Ni": -0.32, "Si": 0.55, "Te": -0.23}, "mean_basin_volumes_Å3": {"Ni": 13.6, "Si": 15.1, "Te": 24.3}}, "structure": {"cell": {"a": 5.945, "b": 6, "c": 5.943}, "sites": [["Ni", "4a", 0.018, 0.2263, 0], ["Si", "4a", 0.1302, 0.1108, 0.364], ["Te", "4a", 0.1222, 0.6376, 0.1175]], "relaxed_in": "r²SCAN", "starting_structure": "a guess, made by putting other elements into a known structure and scaling its cell"}, "ground_state": {"method": "r²SCAN", "program": "our DFT code", "energy_above_hull_meV_per_atom": 220, "magnetic_order": "none"}, "notes_on_the_results": {"notes": ["The remaining notes are on the crystal's structure and ground state.", "Another structure of this formula, one built by analogy with a form of PtSiTe, in space group Pbca, lies 84 meV per atom below the crystal."]}, "run_times": {"this_property": ["Our DFT code, r²SCAN single point with Bader charges (12 atoms, 432 k-points): 26 s on 16 vCPUs (AMD EPYC)."]}}